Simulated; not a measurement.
{"reaction": "Ru(C6H6) + CH3CH2I → Ru(C2H5)(C6H6)I", "what": "Oxidative addition in the gas: the metal inserts into the C–I bond of CH3CH2I.", "abbreviations": {"C6H6": "benzene, C6H6"}, "about": "One reaction of two uncharged molecules in the gas. The first is a precursor for atomic layer or chemical vapour deposition, a fragment of one or the product of its earlier exchanges, and the other a co-reactant, etchant, by-product or radical that it may meet. Such reactions run where doses overlap, and are only analogues of those on a surface. The reaction was listed by rule, so the same pair may react faster in another way, and its molecules may never have been made. Each is taken as a monomer, though some, such as BH3 and many of Al's, dimerise. Formulas show which atoms are joined, and no multiple bonds.", "method": {"program": "PySCF 2.15.1, in Gaussian basis sets with density fitting. Elements beyond Kr have scalar-relativistic core potentials, and lighter ones no relativity.", "search": "The learned potential OrbMol-v2 searched each molecule's shapes, conformers and spins. It sought the path from random guesses with the bonds half made, and by drawing the free molecules together, and followed each saddle down on both sides. Isomers of one complex are taken to interconvert freely.", "structures": "The lowest few forms of each molecule and the lowest path's saddles were relaxed in ωB97X-D3(BJ), in def2-TZVP with def2-SVP on C and H. So were that path's intermediates, and the reactants' complex and the deepest one where the potential binds them by over 34 kJ/mol, in one whole spin. That functional also gave the harmonic vibrations (by finite differences), the dipoles, the Mayer bond orders and the Hirshfeld charges, whose free atoms are spherical, spin-restricted Hartree–Fock ones. A structure that is marked as repeated is ωB97X-V's instead, as are its vibrations.", "energies": "Single points on those structures in def2-TZVPD, with no counterpoise correction. ωB97M-V is the main method, and each molecule has the spin that is lowest in it. Open shells are unrestricted, and so is a singlet saddle, pair's complex or molecule with a partly filled d shell, where ωB97X-D3(BJ) finds that lower. Those states were tested for stability only in that functional, from which the others start. The d⁰ molecules of Cr, Ru and Os were tested too, unless a doubt says otherwise, but are taken as open shells only where all four functionals prefer that by 8 kJ/mol or more, since exact exchange favours it. Other singlet molecules are restricted and untested. r²SCAN has no exact exchange, and usually puts barriers too low. Spin–orbit coupling is left out, but for the levels of free O, OH and halogen atoms, which are from separate first-order PBE0 runs in our DFT code.", "thermal_terms": "Ideal gases at 1 bar, of rigid rotors with unscaled harmonic vibrations, each in one conformer. The entropy of modes under about 100 cm⁻¹ is damped by Grimme's formula. All the methods share these terms."}, "known_errors": ["Against measurements on small molecules, ωB97M-V missed three of our five marks. Its reaction enthalpies are off by 7 kJ/mol on average (8%) in 27 cases with no transition metal, which passed, and by 20 (24%) in 14 with one, which missed. Its 16 rates of abstraction are off threefold on average, which passed. Its 12 other rates are off twentyfold, and their changes between like cases by 106%, which missed. The worst are its only two of transition metals: Ti(NMe2)4 with NH3 is ten million times too slow, for no known reason, and Fe(CO)4 with H2, which changes spin, 20,000 times too fast. Its 20 activation energies are off by 7 kJ/mol (42%), which missed. In that order CCSD(T), which lacks that Ti case, is off by 6%, 16%, elevenfold, eightfold and 21%. Four more cases have no calculated rate. Nearly all the rates are of silanes and germanes, and none is of Mo, W, Ru, Rh or Ir, nor of an exchange between centres, a silylation, an addition to an oxo or a transfer of O.", "In 47 random cases with a rate, most of them small, a separate search from other random starts gave one over ten times higher in 1 (2%), by 300,000 times, and over ten times lower in 2.", "DFT refines only the potential's lowest saddle for a stage, unless that fails. "], "molecules": {"Ru(C6H6)": {"repeated": "So it was repeated in ωB97X-V, which gave any structure and vibrations here. ", "spin": "triplet", "other_spins_over_it_kJ_mol": {"singlet, as one determinant that mixes spins (⟨S²⟩ is 1.01 in ωB97M-V), so the pure spin's gap can be twice this": {"ωB97M-V": 33.9, "PW6B95-D3(BJ)": 31.0, "PBE0-D3(BJ)": 33.7, "r²SCAN-D4": 37.4}}, "charges_e": ["Ru +0.20"], "dipole_D": 0.64, "symmetry_number": 6}, "CH3CH2I": {"spin": "singlet", "reacting_bonds": ["C–I 2.13 Å, order 1.03"], "charges_e": ["C -0.08"], "dipole_D": 1.91, "symmetry_number": 1}, "Ru(C2H5)(C6H6)I": {"spin": "singlet", "reacting_bonds": ["Ru–C 2.05 Å, order 0.90", "Ru–I 2.66 Å, order 0.85"], "charges_e": ["Ru +0.32"], "dipole_D": 6.75, "symmetry_number": 1}}, "the_parted_bond_in_the_product": "C–I 3.28 Å, order 0.00", "reaction_enthalpy_at_298_K_kJ_mol": {"ωB97M-V": -287.0, "PW6B95-D3(BJ)": -290.1, "PBE0-D3(BJ)": -292.6, "r²SCAN-D4": -315.3, "range": "28.3 kJ/mol, 10% of their mean size", "signs": "agree"}, "of_which_zero_point_kJ_mol": 7.5, "reaction_entropy_at_298_K_J_mol_K": -184.6, "ωB97M-V_reaction_free_energy_at_1_bar_kJ_mol": {"100 °C": -217.7, "200 °C": -198.6, "300 °C": -179.6, "400 °C": -160.8}, "paths": [{"whole_spin": "singlet", "tries": 88, "path": "The lowest found, which DFT didn't confirm whole, so it has no rate. A lower one may exist.", "stages": [{"no_saddle_in_DFT": "The potential has one between the reactants' complex and the product. DFT converged one from it, but its descents didn't reach those minima.", "electronic_energy_of_the_potentials_saddle_over_the_free_reactants_kJ_mol": {"ωB97M-V": -22.7, "PW6B95-D3(BJ)": -40.8, "PBE0-D3(BJ)": -36.6, "r²SCAN-D4": -57.1, "range": "34.4 kJ/mol, 88% of their mean size", "signs": "agree"}}]}, {"whole_spin": "triplet", "tries": 176, "path": "The lowest found, which DFT didn't confirm whole, so it has no rate. A lower one may exist.", "stages": [{"no_saddle_in_DFT": "The potential has one between the reactants' complex and the product. DFT converged one from it, but its descents didn't reach those minima.", "electronic_energy_of_the_potentials_saddle_over_the_free_reactants_kJ_mol": {"ωB97M-V": -21.9, "PW6B95-D3(BJ)": -49.0, "PBE0-D3(BJ)": -48.2, "r²SCAN-D4": -80.8, "range": "58.9 kJ/mol, 118% of their mean size", "signs": "agree"}}], "lowest_complexes_found": [{"what": "the reactants' complex", "enthalpy_over_the_free_reactants_at_298_K_kJ_mol": {"ωB97M-V": -86.8, "PW6B95-D3(BJ)": -89.3, "PBE0-D3(BJ)": -97.2, "r²SCAN-D4": -109.7, "range": "22.9 kJ/mol, 24% of their mean size", "signs": "agree"}, "entropy_at_298_K_J_mol_K": -133.0, "parting": ["C–I 2.14 Å, order 0.98"], "forming": ["Ru–C 3.81 Å, order 0.03", "Ru–I 2.62 Å, order 0.60"], "charge_on_the_first_reactants_atoms_e": -0.12, "spin_on_them": 1.84}]}], "doubts": ["Only side-on paths were sought, and none by attack on the carbon's back or by radicals."], "run_times": ["search over shapes, conformers and spins, with the learned potential OrbMol-v2, 3 runs (8 to 21 atoms): 19 to 174 s each on 4 vCPUs (AMD EPYC).", "ωB97X-D3(BJ) relaxations and vibrations, and single points in four functionals, in PySCF, 2 runs (13 to 21 atoms): 1,203 to 2,155 s each on 8 vCPUs (AMD EPYC).", "ωB97X-D3(BJ) relaxations and vibrations, and single points in four functionals, in PySCF (8 atoms): 100 s on 4 vCPUs (AMD EPYC).", "search for a reaction's path, with the learned potential OrbMol-v2, 3 runs (21 atoms): 427 to 626 s each on 16 vCPUs (AMD EPYC, Intel Xeon).", "ωB97X-D3(BJ) saddle search and vibrations, and single points in four functionals, in PySCF, 2 runs (21 atoms): 13,948 to 20,855 s each on 8 vCPUs (AMD EPYC).", "ωB97X-D3(BJ) relaxation of a complex, its vibrations, and single points in four functionals, in PySCF (21 atoms): 2,949 s on 8 vCPUs (AMD EPYC).", "ωB97X-V relaxations and vibrations, and single points in four functionals, in PySCF (13 atoms): 893 s on 16 vCPUs (AMD EPYC)."]}